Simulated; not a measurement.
{"series": "added HCl, on bare wurtzite ZnO(10-10)", "what_changes": "the coverage", "about": "These values are gathered from the members' own records, and the series may have further members that aren't given here. A pair of members is compared in the methods that have both. The methods disagree on it if two put it in opposite orders, each by more than any stated margin, and it's otherwise too close to tell if one is within that margin. Signs are counted likewise. A percentage is null where the mean size is within the margin. Agreement between methods doesn't show that they're right.", "quantities": [{"quantity": "the mean energy of HCl(g) → HCl(surface, split or whole), in eV", "methods_and_checks": ["r²SCAN+rVV10, on the lowest structures that a search on learned potentials and DFT's relaxations found. A mean or a change counts from the starting surface. RPBE, rev-vdW-DF2 and HSE06 are single points on the r²SCAN+rVV10 structures and lattice, and of those only rev-vdW-DF2 has dispersion. The cell keeps the untreated lattice, so a modified layer can be strained. Energies have no zero-point, thermal or spin–orbit terms, and none is a barrier. These values haven't been checked against measurements."], "members": [{"member": "0.7 per nm², or 1/8 for each (1×1) cell of the unreconstructed face", "note": "The added atoms lie on the surface, and break none of its back bonds. Still whole: 0 of the 1 HCl.", "r²SCAN+rVV10": -2.21, "RPBE": -1.63, "rev-vdW-DF2": -1.97, "HSE06": -1.99}, {"member": "1.5 per nm², or 1/4 for each (1×1) cell of the unreconstructed face", "note": "The added atoms lie on the surface, and break none of its back bonds. Still whole: 0 of the 2 HCl.", "r²SCAN+rVV10": -2.34, "RPBE": -1.78, "rev-vdW-DF2": -2.12, "HSE06": -2.18}, {"member": "3.0 per nm², or 1/2 for each (1×1) cell of the unreconstructed face", "note": "The added atoms lie on the surface, and break none of its back bonds. Still whole: 0 of the 4 HCl.", "r²SCAN+rVV10": -2.32, "RPBE": -1.73, "rev-vdW-DF2": -2.08, "HSE06": -2.11}, {"member": "4.5 per nm², or 3/4 for each (1×1) cell of the unreconstructed face", "note": "The added atoms lie on the surface, and break none of its back bonds. Still whole: 0 of the 6 HCl.", "r²SCAN+rVV10": -2.27, "RPBE": -1.66, "rev-vdW-DF2": -2.04, "HSE06": -2.04}, {"member": "6.0 per nm², or 1 for each (1×1) cell of the unreconstructed face", "note": "The added atoms lie on the surface, and break none of its back bonds. Still whole: 0 of the 8 HCl.", "r²SCAN+rVV10": -2.04, "RPBE": -1.37, "rev-vdW-DF2": -1.81, "HSE06": -1.77}, {"member": "8.9 per nm², or 3/2 for each (1×1) cell of the unreconstructed face", "note": "Back bonds broken in the cell: 12. Added atoms that lie beneath a neighbour, other than H on N, O or a halogen: 8. Atoms other than H, N, O, S and halogens that lie over 1.2 Å from the starting places that they best match: 4 Zn (up to 6.4 Å; 4 lifted by over 1.5 Å, and at most 4.2). Still whole: 0 of the 12 HCl. New bonds among the surface's own atoms: 1 Zn–O.", "r²SCAN+rVV10": -1.75, "RPBE": -1.28, "rev-vdW-DF2": -1.58, "HSE06": -1.61}], "agreement": {"margin": 0.03, "all methods": {"on_each_member's_sign": {"agree": 6, "disagree": 0}, "on_each_pair's_order": {"agree": 13, "disagree": 0, "too_close_to_tell": 2}}, "RPBE against r²SCAN+rVV10": {"on_each_member's_sign": {"agree": 6, "disagree": 0}, "on_each_pair's_order": {"agree": 13, "disagree": 0, "too_close_to_tell": 2}, "mean_difference": 0.58, "mean_absolute_difference_as_percent_of_the_mean_size": 26.9, "mean_absolute_difference_in_changes_between_members_as_percent_of_their_mean_size": 30.1}, "rev-vdW-DF2 against r²SCAN+rVV10": {"on_each_member's_sign": {"agree": 6, "disagree": 0}, "on_each_pair's_order": {"agree": 14, "disagree": 0, "too_close_to_tell": 1}, "mean_difference": 0.222, "mean_absolute_difference_as_percent_of_the_mean_size": 10.3, "mean_absolute_difference_in_changes_between_members_as_percent_of_their_mean_size": 10.6}, "HSE06 against r²SCAN+rVV10": {"on_each_member's_sign": {"agree": 6, "disagree": 0}, "on_each_pair's_order": {"agree": 14, "disagree": 0, "too_close_to_tell": 1}, "mean_difference": 0.205, "mean_absolute_difference_as_percent_of_the_mean_size": 9.5, "mean_absolute_difference_in_changes_between_members_as_percent_of_their_mean_size": 22.6}}}, {"quantity": "the rise of the vacuum level over the slab's inside, in eV", "methods_and_checks": [{"for": ["0.7 per nm², or 1/8 for each (1×1) cell of the unreconstructed face", "1.5 per nm², or 1/4 for each (1×1) cell of the unreconstructed face", "3.0 per nm², or 1/2 for each (1×1) cell of the unreconstructed face", "4.5 per nm², or 3/4 for each (1×1) cell of the unreconstructed face", "6.0 per nm², or 1 for each (1×1) cell of the unreconstructed face"], "about": "r²SCAN+rVV10, on the lowest structures that a search on learned potentials and DFT's relaxations found. A mean or a change counts from the starting surface. RPBE, rev-vdW-DF2 and HSE06 are single points on the r²SCAN+rVV10 structures and lattice, and of those only rev-vdW-DF2 has dispersion. The cell keeps the untreated lattice, so a modified layer can be strained. Energies have no zero-point, thermal or spin–orbit terms, and none is a barrier. These values haven't been checked against measurements."}, {"for": ["8.9 per nm², or 3/2 for each (1×1) cell of the unreconstructed face"], "about": "r²SCAN+rVV10, on the lowest structures that a search on learned potentials and DFT's relaxations found. A mean or a change counts from the starting surface. RPBE, rev-vdW-DF2 and HSE06 are single points on the r²SCAN+rVV10 structures and lattice, and of those only rev-vdW-DF2 has dispersion. The cell keeps the untreated lattice, so a modified layer can be strained. Energies have no zero-point, thermal or spin–orbit terms, and none is a barrier. These values haven't been checked against measurements. A rebuilt layer's shift of levels depends on the structure that its search ended in, which all the methods share. In 76 such layers a second search moved it by a mean 22% (0.24 eV) in r²SCAN+rVV10, and by up to 2 eV, with a change of sign. It moved 78 plain overlayers' shifts by a mean 4%, and seven of those by 0.05 to 0.5 eV."}], "members": [{"member": "0.7 per nm², or 1/8 for each (1×1) cell of the unreconstructed face", "r²SCAN+rVV10": 0.11, "RPBE": 0.13, "rev-vdW-DF2": 0.09, "HSE06": 0.14}, {"member": "1.5 per nm², or 1/4 for each (1×1) cell of the unreconstructed face", "r²SCAN+rVV10": 0.82, "RPBE": 0.84, "rev-vdW-DF2": 0.77, "HSE06": 0.89}, {"member": "3.0 per nm², or 1/2 for each (1×1) cell of the unreconstructed face", "r²SCAN+rVV10": 0.42, "RPBE": 0.48, "rev-vdW-DF2": 0.36, "HSE06": 0.51}, {"member": "4.5 per nm², or 3/4 for each (1×1) cell of the unreconstructed face", "r²SCAN+rVV10": 1.16, "RPBE": 1.2, "rev-vdW-DF2": 1.04, "HSE06": 1.3}, {"member": "6.0 per nm², or 1 for each (1×1) cell of the unreconstructed face", "r²SCAN+rVV10": 1.41, "RPBE": 1.44, "rev-vdW-DF2": 1.28, "HSE06": 1.55}, {"member": "8.9 per nm², or 3/2 for each (1×1) cell of the unreconstructed face", "r²SCAN+rVV10": 1.4, "RPBE": 1.47, "rev-vdW-DF2": 1.28, "HSE06": 1.55}], "agreement": {"margin": 0.03, "all methods": {"on_each_member's_sign": {"agree": 6, "disagree": 0}, "on_each_pair's_order": {"agree": 14, "disagree": 0, "too_close_to_tell": 1}}, "RPBE against r²SCAN+rVV10": {"on_each_member's_sign": {"agree": 6, "disagree": 0}, "on_each_pair's_order": {"agree": 14, "disagree": 0, "too_close_to_tell": 1}, "mean_difference": 0.04, "mean_absolute_difference_as_percent_of_the_mean_size": 4.5, "mean_absolute_difference_in_changes_between_members_as_percent_of_their_mean_size": 3.9}, "rev-vdW-DF2 against r²SCAN+rVV10": {"on_each_member's_sign": {"agree": 6, "disagree": 0}, "on_each_pair's_order": {"agree": 14, "disagree": 0, "too_close_to_tell": 1}, "mean_difference": -0.0833, "mean_absolute_difference_as_percent_of_the_mean_size": 9.4, "mean_absolute_difference_in_changes_between_members_as_percent_of_their_mean_size": 8.4}, "HSE06 against r²SCAN+rVV10": {"on_each_member's_sign": {"agree": 6, "disagree": 0}, "on_each_pair's_order": {"agree": 14, "disagree": 0, "too_close_to_tell": 1}, "mean_difference": 0.103, "mean_absolute_difference_as_percent_of_the_mean_size": 11.7, "mean_absolute_difference_in_changes_between_members_as_percent_of_their_mean_size": 8.8}}}, {"quantity": "the mean energy of HCl(g) → HCl(surface, split or whole), with the RPA, in eV", "methods_and_checks": ["r²SCAN+rVV10, as for the other mean energy. The RPA is exact exchange and the random-phase approximation's correlation on PBEsol's orbitals, in the DFT code, as single points without spin on the r²SCAN+rVV10 structures, and rSE adds renormalised single excitations. The slabs have one shifted k-point, or 2×2 where that needed a large correction, and 10 Å or more of vacuum, and the response a cutoff of 200 eV, with the DFT code's own corrections for the mesh and that cutoff. A 2×2 mesh moved three such energies by at most 2%, and six with large corrections by 1 to 22% (about 0.02 eV at most). 400 eV moved three on Si(100) by about 1%. These values haven't been checked against measurements."], "members": [{"member": "0.7 per nm², or 1/8 for each (1×1) cell of the unreconstructed face", "r²SCAN+rVV10": -2.21, "RPA": -2.01, "RPA+rSE": -2.01}, {"member": "1.5 per nm², or 1/4 for each (1×1) cell of the unreconstructed face", "r²SCAN+rVV10": -2.34, "RPA": -2.19, "RPA+rSE": -2.1}, {"member": "3.0 per nm², or 1/2 for each (1×1) cell of the unreconstructed face", "r²SCAN+rVV10": -2.32, "RPA": -2.14, "RPA+rSE": -2.11}, {"member": "4.5 per nm², or 3/4 for each (1×1) cell of the unreconstructed face", "r²SCAN+rVV10": -2.27, "RPA": -2.06, "RPA+rSE": -2.04}, {"member": "6.0 per nm², or 1 for each (1×1) cell of the unreconstructed face", "r²SCAN+rVV10": -2.04, "RPA": -1.82, "RPA+rSE": -1.84}, {"member": "8.9 per nm², or 3/2 for each (1×1) cell of the unreconstructed face", "r²SCAN+rVV10": -1.75, "RPA": -1.57, "RPA+rSE": -1.53}], "agreement": {"margin": 0.03, "all methods": {"on_each_member's_sign": {"agree": 6, "disagree": 0}, "on_each_pair's_order": {"agree": 13, "disagree": 0, "too_close_to_tell": 2}}, "RPA against r²SCAN+rVV10": {"on_each_member's_sign": {"agree": 6, "disagree": 0}, "on_each_pair's_order": {"agree": 14, "disagree": 0, "too_close_to_tell": 1}, "mean_difference": 0.19, "mean_absolute_difference_as_percent_of_the_mean_size": 8.8, "mean_absolute_difference_in_changes_between_members_as_percent_of_their_mean_size": 11.9}, "RPA+rSE against r²SCAN+rVV10": {"on_each_member's_sign": {"agree": 6, "disagree": 0}, "on_each_pair's_order": {"agree": 13, "disagree": 0, "too_close_to_tell": 2}, "mean_difference": 0.217, "mean_absolute_difference_as_percent_of_the_mean_size": 10.1, "mean_absolute_difference_in_changes_between_members_as_percent_of_their_mean_size": 7.8}}}, {"quantity": "the energy to take off ZnCl₂(g), in eV", "methods_and_checks": ["r²SCAN+rVV10. Each value is one local removal from the lowest structure that a search found, with ligands from within 5 Å. What stays behind was only relaxed, so a value is an upper bound, and can jump by several eV between members with the atom that was within reach and how well its hole heals. All the methods share those structures, so their agreement doesn't make such a jump a trend in etching. None has been checked against a measurement. RPBE, rev-vdW-DF2 and HSE06 are single points on the r²SCAN+rVV10 structures and lattice, and of those only rev-vdW-DF2 has dispersion. The cell keeps the untreated lattice, so a modified layer can be strained. Energies have no zero-point, thermal or spin–orbit terms, and none is a barrier."], "members": [{"member": "1.5 per nm², or 1/4 for each (1×1) cell of the unreconstructed face", "note": "Bonds cut: 3 Zn–O and 1 Zn–Cl. It had 1 of its 2 ligands, and took 1 from other atoms.", "r²SCAN+rVV10": 3.69, "RPBE": 2.01, "rev-vdW-DF2": 3.13, "HSE06": 2.96}, {"member": "3.0 per nm², or 1/2 for each (1×1) cell of the unreconstructed face", "note": "Bonds cut: 3 Zn–O and 3 Zn–Cl. It had 1 of its 2 ligands, and took 1 from other atoms. With the rest in its lowest known form it would be 3.71 eV in r²SCAN+rVV10.", "r²SCAN+rVV10": 3.93, "RPBE": 2.27, "rev-vdW-DF2": 3.39, "HSE06": 3.14}, {"member": "4.5 per nm², or 3/4 for each (1×1) cell of the unreconstructed face", "note": "Bonds cut: 3 Zn–O and 2 Zn–Cl. It had 1 of its 2 ligands, and took 1 from other atoms.", "r²SCAN+rVV10": 3.51, "RPBE": 1.85, "rev-vdW-DF2": 3.04, "HSE06": 2.62}, {"member": "6.0 per nm², or 1 for each (1×1) cell of the unreconstructed face", "note": "Bonds cut: 2 Zn–Cl and 3 Zn–O. It had 2 of its 2 ligands already.", "r²SCAN+rVV10": 2.39, "RPBE": 0.5, "rev-vdW-DF2": 1.89, "HSE06": 1.36}, {"member": "8.9 per nm², or 3/2 for each (1×1) cell of the unreconstructed face", "note": "Bonds cut: 3 Zn–Cl. It had 2 of its 2 ligands already.", "r²SCAN+rVV10": 2.09, "RPBE": 0.77, "rev-vdW-DF2": 1.66, "HSE06": 1.46}], "agreement": {"margin": 0.03, "all methods": {"on_each_member's_sign": {"agree": 5, "disagree": 0}, "on_each_pair's_order": {"agree": 9, "disagree": 1}}, "RPBE against r²SCAN+rVV10": {"on_each_member's_sign": {"agree": 5, "disagree": 0}, "on_each_pair's_order": {"agree": 9, "disagree": 1}, "mean_difference": -1.64, "mean_absolute_difference_as_percent_of_the_mean_size": 52.6, "mean_absolute_difference_in_changes_between_members_as_percent_of_their_mean_size": 23.3}, "rev-vdW-DF2 against r²SCAN+rVV10": {"on_each_member's_sign": {"agree": 5, "disagree": 0}, "on_each_pair's_order": {"agree": 10, "disagree": 0}, "mean_difference": -0.5, "mean_absolute_difference_as_percent_of_the_mean_size": 16.0, "mean_absolute_difference_in_changes_between_members_as_percent_of_their_mean_size": 6.6}, "HSE06 against r²SCAN+rVV10": {"on_each_member's_sign": {"agree": 5, "disagree": 0}, "on_each_pair's_order": {"agree": 9, "disagree": 1}, "mean_difference": -0.814, "mean_absolute_difference_as_percent_of_the_mean_size": 26.1, "mean_absolute_difference_in_changes_between_members_as_percent_of_their_mean_size": 19.3}}}, {"quantity": "the energy to take off H₂O(g), in eV", "methods_and_checks": ["r²SCAN+rVV10. Each value is one local removal from the lowest structure that a search found, with ligands from within 5 Å. What stays behind was only relaxed, so a value is an upper bound, and can jump by several eV between members with the atom that was within reach and how well its hole heals. All the methods share those structures, so their agreement doesn't make such a jump a trend in etching. None has been checked against a measurement. RPBE, rev-vdW-DF2 and HSE06 are single points on the r²SCAN+rVV10 structures and lattice, and of those only rev-vdW-DF2 has dispersion. The cell keeps the untreated lattice, so a modified layer can be strained. Energies have no zero-point, thermal or spin–orbit terms, and none is a barrier."], "members": [{"member": "1.5 per nm², or 1/4 for each (1×1) cell of the unreconstructed face", "note": "Bonds cut: 3 Zn–O and 1 O–H. It had 1 of its 2 ligands, and took 1 from other atoms.", "r²SCAN+rVV10": 2.15, "RPBE": 1.71, "rev-vdW-DF2": 1.99, "HSE06": 2.07}, {"member": "3.0 per nm², or 1/2 for each (1×1) cell of the unreconstructed face", "note": "Bonds cut: 3 Zn–O and 2 O–H. It had none of its 2 ligands, and took 2 from other atoms. With the rest in its lowest known form it would be 2.21 eV in r²SCAN+rVV10.", "r²SCAN+rVV10": 3.35, "RPBE": 2.22, "rev-vdW-DF2": 2.91, "HSE06": 3.01}, {"member": "4.5 per nm², or 3/4 for each (1×1) cell of the unreconstructed face", "note": "Bonds cut: 1 O–H and 3 Zn–O. It had 1 of its 2 ligands, and took 1 from other atoms.", "r²SCAN+rVV10": 2.12, "RPBE": 1.57, "rev-vdW-DF2": 1.92, "HSE06": 1.92}, {"member": "6.0 per nm², or 1 for each (1×1) cell of the unreconstructed face", "note": "Bonds cut: 1 O–H and 3 Zn–O. It had 1 of its 2 ligands, and took 1 from other atoms.", "r²SCAN+rVV10": 1.29, "RPBE": 0.66, "rev-vdW-DF2": 1.1, "HSE06": 0.99}, {"member": "8.9 per nm², or 3/2 for each (1×1) cell of the unreconstructed face", "note": "Bonds cut: 3 Zn–O and 1 O–H. It had 1 of its 2 ligands, and took 1 from other atoms.", "r²SCAN+rVV10": 1.68, "RPBE": 0.84, "rev-vdW-DF2": 1.45, "HSE06": 1.34}], "agreement": {"margin": 0.03, "all methods": {"on_each_member's_sign": {"agree": 5, "disagree": 0}, "on_each_pair's_order": {"agree": 9, "disagree": 0, "too_close_to_tell": 1}}, "RPBE against r²SCAN+rVV10": {"on_each_member's_sign": {"agree": 5, "disagree": 0}, "on_each_pair's_order": {"agree": 9, "disagree": 0, "too_close_to_tell": 1}, "mean_difference": -0.718, "mean_absolute_difference_as_percent_of_the_mean_size": 33.9, "mean_absolute_difference_in_changes_between_members_as_percent_of_their_mean_size": 36.4}, "rev-vdW-DF2 against r²SCAN+rVV10": {"on_each_member's_sign": {"agree": 5, "disagree": 0}, "on_each_pair's_order": {"agree": 9, "disagree": 0, "too_close_to_tell": 1}, "mean_difference": -0.244, "mean_absolute_difference_as_percent_of_the_mean_size": 11.5, "mean_absolute_difference_in_changes_between_members_as_percent_of_their_mean_size": 13.1}, "HSE06 against r²SCAN+rVV10": {"on_each_member's_sign": {"agree": 5, "disagree": 0}, "on_each_pair's_order": {"agree": 9, "disagree": 0, "too_close_to_tell": 1}, "mean_difference": -0.252, "mean_absolute_difference_as_percent_of_the_mean_size": 11.9, "mean_absolute_difference_in_changes_between_members_as_percent_of_their_mean_size": 14.4}}}]}